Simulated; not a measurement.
{"reaction": "SiH2I2 + SiH2I2 → SiHI3 + SiH3I", "what": "Exchange of ligands in the gas: H on Si changes places with I on the Si of SiH2I2.", "about": "One reaction of two uncharged molecules in the gas. The first is a precursor for atomic layer or chemical vapour deposition, a fragment of one or the product of its earlier exchanges, and the other a co-reactant, etchant, by-product or radical that it may meet. Such reactions run where doses overlap, and are only analogues of those on a surface. The reaction was listed by rule, so the same pair may react faster in another way, and its molecules may never have been made. Each is taken as a monomer, though some, such as BH3 and many of Al's, dimerise. Formulas show which atoms are joined, and no multiple bonds.", "method": {"program": "PySCF 2.15.1, in Gaussian basis sets with density fitting. Elements beyond Kr have scalar-relativistic core potentials, and lighter ones no relativity.", "search": "The learned potential OrbMol-v2 searched each molecule's shapes, conformers and spins. It sought the path from random guesses with the bonds half made, and by drawing the free molecules together, and followed each saddle down on both sides. Isomers of one complex are taken to interconvert freely.", "structures": "The lowest few forms of each molecule and the lowest path's saddles were relaxed in ωB97X-D3(BJ), in def2-TZVP with def2-SVP on C and H. So were that path's intermediates, and the reactants' complex and the deepest one where the potential binds them by over 34 kJ/mol, in one whole spin. That functional also gave the harmonic vibrations (by finite differences), the dipoles, the Mayer bond orders and the Hirshfeld charges, whose free atoms are spherical, spin-restricted Hartree–Fock ones.", "energies": "Single points on those structures in def2-TZVPD, with no counterpoise correction. ωB97M-V is the main method, and each molecule has the spin that is lowest in it. Open shells are unrestricted, and so is a singlet saddle, pair's complex or molecule with a partly filled d shell, where ωB97X-D3(BJ) finds that lower. Those states were tested for stability only in that functional, from which the others start. The d⁰ molecules of Cr, Ru and Os were tested too, unless a doubt says otherwise, but are taken as open shells only where all four functionals prefer that by 8 kJ/mol or more, since exact exchange favours it. Other singlet molecules are restricted and untested. r²SCAN has no exact exchange, and usually puts barriers too low. Spin–orbit coupling is left out, but for the levels of free O, OH and halogen atoms, which are from separate first-order PBE0 runs in our DFT code.", "CCSD(T)": "On restricted Hartree–Fock orbitals with a frozen core, in def2-TZVPP, plus MP2's change on going to def2-QZVPP. It isn't extrapolated to a complete basis. Transition metals' outer s and p shells, and the d shells of Ga to Br and In to I, are correlated in these valence bases with no counterpoise correction, which overbinds their saddles and complexes (by up to 26 kJ/mol, or 39%, in a few tests in MP2).", "thermal_terms": "Ideal gases at 1 bar, of rigid rotors with unscaled harmonic vibrations, each in one conformer. The entropy of modes under about 100 cm⁻¹ is damped by Grimme's formula. All the methods share these terms.", "rates": "Transition-state theory from the free reactants over each saddle, with Eckart's tunnelling. That is in series with their meeting, as hard spheres 5 Å across, and with the products' parting, by detailed balance with such a meeting (or for a single product, with its falling apart at kT/h). They're forward rates, in the limit of high pressure, with any complex in a steady state. An error of 10 kJ/mol changes one eightfold at 300 °C. The shared entropies' error can be tenfold too, and isn't in the spread."}, "known_errors": ["Against measurements on small molecules, ωB97M-V missed three of our five marks. Its reaction enthalpies are off by 7 kJ/mol on average (8%) in 27 cases with no transition metal, which passed, and by 20 (24%) in 14 with one, which missed. Its 16 rates of abstraction are off threefold on average, which passed. Its 12 other rates are off twentyfold, and their changes between like cases by 106%, which missed. The worst are its only two of transition metals: Ti(NMe2)4 with NH3 is ten million times too slow, for no known reason, and Fe(CO)4 with H2, which changes spin, 20,000 times too fast. Its 20 activation energies are off by 7 kJ/mol (42%), which missed. In that order CCSD(T), which lacks that Ti case, is off by 6%, 16%, elevenfold, eightfold and 21%. Four more cases have no calculated rate. Nearly all the rates are of silanes and germanes, and none is of Mo, W, Ru, Rh or Ir, nor of an exchange between centres, a silylation, an addition to an oxo or a transfer of O.", "In 47 random cases with a rate, most of them small, a separate search from other random starts gave one over ten times higher in 1 (2%), by 300,000 times, and over ten times lower in 2.", "DFT refines only the potential's lowest saddle for a stage, unless that fails. "], "molecules": {"SiH2I2": {"spin": "singlet", "reacting_bonds": ["Si–H 1.48 Å, order 0.94", "Si–I 2.41 Å, order 1.18"], "charges_e": ["Si +0.24"], "dipole_D": 0.84, "symmetry_number": 2}, "SiHI3": {"spin": "singlet", "reacting_bonds": ["Si–I 2.40 Å, order 1.21"], "charges_e": ["Si +0.20"], "dipole_D": 0.39, "symmetry_number": 3}, "SiH3I": {"spin": "singlet", "reacting_bonds": ["Si–H 1.48 Å, order 0.95"], "charges_e": ["Si +0.28"], "dipole_D": 1.18, "symmetry_number": 3}}, "reaction_enthalpy_at_298_K_kJ_mol": {"ωB97M-V": 1.1, "PW6B95-D3(BJ)": -0.1, "PBE0-D3(BJ)": 0.8, "r²SCAN-D4": 1.7, "CCSD(T)": 0.3, "range": "1.8 kJ/mol, of values near zero", "signs": "too near zero to tell"}, "of_which_zero_point_kJ_mol": -1.7, "reaction_entropy_at_298_K_J_mol_K": -10.4, "ωB97M-V_reaction_free_energy_at_1_bar_kJ_mol": {"100 °C": 5.2, "200 °C": 6.5, "300 °C": 7.8, "400 °C": 9.2}, "paths": [{"whole_spin": "singlet", "tries": 192, "path": "The lowest found. A lower one may exist.", "stages": [{"saddle_between": "the reactants' complex and the products' complex, by descents in DFT", "imaginary_mode_cm-1": "133i", "enthalpy_over_the_free_reactants_at_298_K_kJ_mol": {"ωB97M-V": 169.5, "PW6B95-D3(BJ)": 147.7, "PBE0-D3(BJ)": 145.0, "r²SCAN-D4": 154.9, "CCSD(T)": 170.0, "range": "25.0 kJ/mol, 16% of their mean size", "signs": "agree"}, "of_which_zero_point_kJ_mol": 0.6, "entropy_at_298_K_J_mol_K": -173.3, "parting": ["Si–H 1.59 Å, order 0.48", "Si–I 2.75 Å, order 0.63"], "forming": ["Si–I 2.85 Å, order 0.54", "Si–H 1.63 Å, order 0.42"], "other_bonds_between_the_two": ["Si–Si 2.92 Å, order 0.20"], "charge_on_the_first_reactants_atoms_e": 0.08, "structure_Å": "I 0.00 0.00 0.00; Si 1.60 -1.50 1.07; H 0.46 -2.60 0.92; H 1.94 -0.75 2.28; I 3.28 -1.94 -0.57; I 2.41 -3.68 2.73; Si 0.58 -4.22 0.74; H -0.25 -4.90 1.74; H 1.68 -4.86 0.02; I -1.01 -3.82 -1.10"}]}], "rates": {"°C": [100, 200, 300, 400], "log10_rate_constant_cm3_per_molecule_and_s": {"ωB97M-V": [-39.3, -34.2, -30.9, -28.5], "PW6B95-D3(BJ)": [-36.3, -31.8, -28.9, -26.8], "PBE0-D3(BJ)": [-35.9, -31.5, -28.7, -26.6], "r²SCAN-D4": [-37.3, -32.6, -29.6, -27.4], "CCSD(T)": [-39.4, -34.3, -30.9, -28.6], "range": [3.5, 2.8, 2.2, 2.0]}, "ωB97M-V_log10_chance_per_collision": [-29.3, -24.2, -21.0, -18.6], "ωB97M-V_limited_at_300_°C_by": "a saddle", "ωB97M-V_tunnelling_factor_at_the_highest_saddle": [1.0, 1.0, 1.0, 1.0]}, "run_times": ["search over shapes, conformers and spins, with the learned potential OrbMol-v2, 3 runs (5 atoms): 13 to 16 s each on 4 vCPUs (AMD EPYC).", "ωB97X-D3(BJ) relaxations and vibrations, and single points in four functionals, in PySCF, 2 runs (5 atoms): 50 to 118 s each on 4 vCPUs (AMD EPYC).", "ωB97X-D3(BJ) relaxations and vibrations, and single points in four functionals, in PySCF (5 atoms): 191 s on 8 vCPUs (AMD EPYC).", "search for a reaction's path, with the learned potential OrbMol-v2, 2 runs (10 atoms): 151 to 254 s each on 16 vCPUs (AMD EPYC, Intel Xeon).", "ωB97X-D3(BJ) saddle search and vibrations, and single points in four functionals, in PySCF (10 atoms): 2,334 s on 8 vCPUs (AMD EPYC).", "CCSD(T) in a triple-zeta basis, and MP2 in that and a quadruple-zeta one, in PySCF (10 atoms): 2,809 s on 32 vCPUs (Intel Xeon).", "CCSD(T) in a triple-zeta basis, and MP2 in that and a quadruple-zeta one, in PySCF, 2 runs (5 atoms): 122 to 501 s each on 8 vCPUs (AMD EPYC).", "CCSD(T) in a triple-zeta basis, and MP2 in that and a quadruple-zeta one, in PySCF (5 atoms): 39 s on 4 vCPUs (AMD EPYC)."]}